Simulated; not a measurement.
{"formula": "Mg2Ir3PdSn4", "space_group": "P-4m2", "property": "orbital make-up of the electronic states", "method": {"name": "r²SCAN, with Löwdin's projections of the states", "program": "our DFT code", "known_error": "In our tests on 61 crystals, our DFT code and VASP agreed within 0.05 eV on a centre and 1 point on a share nine times in ten, but another choice of orbitals often changes a share by 10 to 60% of itself, and typically moves a centre by 0.1 eV, or by 0.3 for an early metal's d and 0.7 for a metal's p."}, "notes": ["Our DFT code projects the states on free atoms' orbitals, made orthogonal by Löwdin's method, and our own script averages over energy, so counts and shares are approximate.", "A shell's centre is the mean energy of the middle 80% of its filled states, over all its element's atoms, and its marks are the means around their 10% and 90% points. Its count includes its share of the bonds, so a formally empty shell has one too.", "Energies are from the Fermi level, and states are counted down to −12 eV, or −17 for Sn 5s and Sn 5p. A shell may have gaps between its marks, so its centre is a mean and needn't be a level. Weight in a distant band can pull a mark far out, and the centre too.", "Densities of states are of both spins, and are converged to about 5%, except beside narrow peaks and in dips. Those at the Fermi level are averaged over about 0.1 eV, so beside a steep edge they take in its tail.", "The rest of the states lies in shells that aren't named, such as most elements' outer s, or in no orbital, as between the atoms. Most metals' empty p shells aren't projected on, so their neighbours' counts and shares take in part of that weight.", "These states are calculated without spin–orbit coupling, which would split Ir 5d and Sn 5p."], "structure": {"cell": {"a": 4.183, "c": 11.683}, "sites": [["Mg", "2g", 0, 0.5, 0.273], ["Pd", "1a", 0, 0, 0], ["Ir", "1b", 0.5, 0.5, 0], ["Ir", "2g", 0, 0.5, 0.6426], ["Sn", "1c", 0.5, 0.5, 0.5], ["Sn", "1d", 0, 0, 0.5], ["Sn", "2g", 0, 0.5, 0.8633]], "relaxed_in": "r²SCAN", "starting_structure": "a guess, made by putting other elements into a known structure and scaling its cell"}, "values": {"filled_shells": {"Pd 4d": {"electrons_per_atom": 9.3, "centre_eV": -3.59, "lower_mark_eV": -5.1, "upper_mark_eV": -2.0}, "Ir 5d": {"electrons_per_atom": 8.3, "centre_eV": -2.85, "lower_mark_eV": -4.8, "upper_mark_eV": -1.4}, "Sn 5s": {"electrons_per_atom": 1.4, "centre_eV": -8.34, "lower_mark_eV": -10.8, "upper_mark_eV": -3.3}, "Sn 5p": {"electrons_per_atom": 2.8, "centre_eV": -4.04, "lower_mark_eV": -7.5, "upper_mark_eV": -1.1}}, "states_at_the_fermi_level_per_eV_per_atom": 0.39, "mean_states_per_eV_per_atom_in_ranges_from_the_fermi_level": {"−1.5 to 0 eV": 0.37, "−0.3 to 0 eV": 0.35, "0 to 0.3 eV": 0.4, "0 to 1.5 eV": 0.44}, "shares_at_the_fermi_level_percent": {"Ir 5d": 38, "Sn 5p": 38, "Sn 5s": 6, "Pd 4d": 3, "the rest": 15}, "states_at_the_fermi_level_per_eV_per_atom_of_its_element": {"Pd 4d": 0.13, "Ir 5d": 0.5, "Sn 5s": 0.056, "Sn 5p": 0.37}}, "ground_state": {"method": "r²SCAN", "program": "our DFT code", "energy_above_hull_meV_per_atom": 235, "magnetic_order": "none"}, "notes_on_the_results": {"notes": ["Within 1.5 eV of the Fermi level the density of states, per eV and atom and averaged over about 0.1 eV, is highest (0.61) at the lower end of that range. Within 1.5 eV of the Fermi level it is lowest (0.25) at −0.45 eV."]}, "run_times": {"this_property": ["Our DFT code, r²SCAN single point with density of states (10 atoms, 243 k-points, 1,536-point k-mesh for the density of states): 36 s on 16 vCPUs (AMD EPYC)."]}}